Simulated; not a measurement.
{"series": "Ordered monolayers: R–PO(OH)₂ → RPO₃H* + H*; bare anatase TiO₂(101); 2.58 molecules per nm²", "what_changes": "the tail", "about": "These values are gathered from the members' own records, and the series may have further members that aren't given here. A pair of members is compared in the methods that have both. The methods disagree on it if two put it in opposite orders, each by more than any stated margin, and it's otherwise too close to tell if one is within that margin. Signs are counted likewise. A percentage is null where the mean size is within the margin. Agreement between methods doesn't show that they're right.", "quantities": [{"quantity": "the energy of the equation, per molecule, in eV", "methods_and_checks": ["Plane-wave PAW DFT in VASP 6.6.1, at 0 K with no vibrations. rev-vdW-DF2 relaxed the structures, and r²SCAN+rVV10, optB88-vdW and BEEF-vdW are single points on those. These calculations missed our marks against measured monolayers, as their changes of work function are off by 69 to 87%, mostly too negative, and their energies are unchecked. A second, harder search of 55 random layers found a packing over 0.1 eV lower for 3 of them, by up to 0.3 eV (16%). It moved their changes of work function, which depend strongly on the packing, by about 0.14 eV (12%) on average, and by up to 1.6 eV."], "members": [{"member": "R = ethyl", "rev-vdW-DF2": -2.32, "r²SCAN+rVV10": -2.63, "optB88-vdW": -2.52, "BEEF-vdW": -1.73}, {"member": "R = butyl", "rev-vdW-DF2": -2.51, "r²SCAN+rVV10": -2.82, "optB88-vdW": -2.81, "BEEF-vdW": -1.82}, {"member": "R = 1H,1H,2H,2H-perfluorohexyl", "rev-vdW-DF2": -2.64, "r²SCAN+rVV10": -3.03, "optB88-vdW": -3.06, "BEEF-vdW": -2.13}, {"member": "R = benzyl", "note": "Protons moved as it relaxed. In each cell the molecules have given 2 to the face, where by the equation they give 1. The values are of the relaxed structure.", "rev-vdW-DF2": -2.58, "r²SCAN+rVV10": -2.86, "optB88-vdW": -2.88, "BEEF-vdW": -1.94}, {"member": "R = octyl", "rev-vdW-DF2": -2.78, "r²SCAN+rVV10": -3.07, "optB88-vdW": -3.2, "BEEF-vdW": -2.17}, {"member": "R = 1H,1H,2H,2H-perfluorodecyl", "rev-vdW-DF2": -2.84, "r²SCAN+rVV10": -3.28, "optB88-vdW": -3.42, "BEEF-vdW": -2.5}, {"member": "R = 11-aminoundecyl", "rev-vdW-DF2": -3.13, "r²SCAN+rVV10": -3.44, "optB88-vdW": -3.69, "BEEF-vdW": -2.41}, {"member": "R = 11-hydroxyundecyl", "rev-vdW-DF2": -3.1, "r²SCAN+rVV10": -3.42, "optB88-vdW": -3.66, "BEEF-vdW": -2.37}, {"member": "R = undec-10-enyl", "rev-vdW-DF2": -3.0, "r²SCAN+rVV10": -3.31, "optB88-vdW": -3.51, "BEEF-vdW": -2.32}, {"member": "R = undecyl", "rev-vdW-DF2": -3.03, "r²SCAN+rVV10": -3.33, "optB88-vdW": -3.56, "BEEF-vdW": -2.37}, {"member": "R = 12,12,12-trifluorododecyl", "rev-vdW-DF2": -3.18, "r²SCAN+rVV10": -3.48, "optB88-vdW": -3.77, "BEEF-vdW": -2.55}, {"member": "R = biphenyl-4-yl", "rev-vdW-DF2": -2.66, "r²SCAN+rVV10": -2.99, "optB88-vdW": -3.04, "BEEF-vdW": -2.08}, {"member": "R = dodecyl", "rev-vdW-DF2": -3.13, "r²SCAN+rVV10": -3.42, "optB88-vdW": -3.69, "BEEF-vdW": -2.43}, {"member": "R = octadecyl", "rev-vdW-DF2": -3.66, "r²SCAN+rVV10": -3.95, "optB88-vdW": -4.43, "BEEF-vdW": -2.9}], "agreement": {"margin": 0.1, "all methods": {"on_each_member's_sign": {"agree": 14, "disagree": 0}, "on_each_pair's_order": {"agree": 65, "disagree": 3, "too_close_to_tell": 23}}, "r²SCAN+rVV10 against rev-vdW-DF2": {"on_each_member's_sign": {"agree": 14, "disagree": 0}, "on_each_pair's_order": {"agree": 71, "disagree": 0, "too_close_to_tell": 20}, "mean_difference": -0.319, "mean_absolute_difference_as_percent_of_the_mean_size": 11.0, "mean_absolute_difference_in_changes_between_members_as_percent_of_their_mean_size": 10.6}, "optB88-vdW against rev-vdW-DF2": {"on_each_member's_sign": {"agree": 14, "disagree": 0}, "on_each_pair's_order": {"agree": 74, "disagree": 0, "too_close_to_tell": 17}, "mean_difference": -0.477, "mean_absolute_difference_as_percent_of_the_mean_size": 16.5, "mean_absolute_difference_in_changes_between_members_as_percent_of_their_mean_size": 42.8}, "BEEF-vdW against rev-vdW-DF2": {"on_each_member's_sign": {"agree": 14, "disagree": 0}, "on_each_pair's_order": {"agree": 65, "disagree": 3, "too_close_to_tell": 23}, "mean_difference": 0.631, "mean_absolute_difference_as_percent_of_the_mean_size": 21.8, "mean_absolute_difference_in_changes_between_members_as_percent_of_their_mean_size": 28.9}}}, {"quantity": "the change of work function, in eV", "methods_and_checks": ["Plane-wave PAW DFT in VASP 6.6.1, at 0 K with no vibrations. rev-vdW-DF2 relaxed the structures, and r²SCAN+rVV10, optB88-vdW and BEEF-vdW are single points on those. These calculations missed our marks against measured monolayers, as their changes of work function are off by 69 to 87%, mostly too negative, and their energies are unchecked. A second, harder search of 55 random layers found a packing over 0.1 eV lower for 3 of them, by up to 0.3 eV (16%). It moved their changes of work function, which depend strongly on the packing, by about 0.14 eV (12%) on average, and by up to 1.6 eV."], "members": [{"member": "R = ethyl", "rev-vdW-DF2": -1.6, "r²SCAN+rVV10": -1.59, "optB88-vdW": -1.6, "BEEF-vdW": -1.52}, {"member": "R = butyl", "rev-vdW-DF2": -1.33, "r²SCAN+rVV10": -1.31, "optB88-vdW": -1.33, "BEEF-vdW": -1.27}, {"member": "R = 1H,1H,2H,2H-perfluorohexyl", "rev-vdW-DF2": -0.02, "r²SCAN+rVV10": 0.01, "optB88-vdW": -0.01, "BEEF-vdW": 0.05}, {"member": "R = benzyl", "note": "Protons moved as it relaxed. In each cell the molecules have given 2 to the face, where by the equation they give 1. The values are of the relaxed structure.", "rev-vdW-DF2": -0.44, "r²SCAN+rVV10": -0.34, "optB88-vdW": -0.44, "BEEF-vdW": -0.36}, {"member": "R = octyl", "rev-vdW-DF2": -1.35, "r²SCAN+rVV10": -1.34, "optB88-vdW": -1.35, "BEEF-vdW": -1.29}, {"member": "R = 1H,1H,2H,2H-perfluorodecyl", "rev-vdW-DF2": 0.01, "r²SCAN+rVV10": 0.04, "optB88-vdW": 0.02, "BEEF-vdW": 0.08}, {"member": "R = 11-aminoundecyl", "rev-vdW-DF2": -1.66, "r²SCAN+rVV10": -1.64, "optB88-vdW": -1.66, "BEEF-vdW": -1.59}, {"member": "R = 11-hydroxyundecyl", "rev-vdW-DF2": -0.79, "r²SCAN+rVV10": -0.76, "optB88-vdW": -0.78, "BEEF-vdW": -0.73}, {"member": "R = undec-10-enyl", "rev-vdW-DF2": -1.26, "r²SCAN+rVV10": -1.24, "optB88-vdW": -1.26, "BEEF-vdW": -1.2}, {"member": "R = undecyl", "rev-vdW-DF2": -1.3, "r²SCAN+rVV10": -1.29, "optB88-vdW": -1.3, "BEEF-vdW": -1.25}, {"member": "R = 12,12,12-trifluorododecyl", "rev-vdW-DF2": -1.13, "r²SCAN+rVV10": -1.11, "optB88-vdW": -1.13, "BEEF-vdW": -1.07}, {"member": "R = biphenyl-4-yl", "rev-vdW-DF2": -1.81, "r²SCAN+rVV10": -1.82, "optB88-vdW": -1.81, "BEEF-vdW": -1.74}, {"member": "R = dodecyl", "rev-vdW-DF2": -1.36, "r²SCAN+rVV10": -1.34, "optB88-vdW": -1.36, "BEEF-vdW": -1.3}, {"member": "R = octadecyl", "rev-vdW-DF2": -1.35, "r²SCAN+rVV10": -1.33, "optB88-vdW": -1.34, "BEEF-vdW": -1.29}], "agreement": {"margin": 0.3, "all methods": {"on_each_member's_sign": {"agree": 12, "disagree": 0, "too_close_to_tell": 2}, "on_each_pair's_order": {"agree": 58, "disagree": 0, "too_close_to_tell": 33}}, "r²SCAN+rVV10 against rev-vdW-DF2": {"on_each_member's_sign": {"agree": 12, "disagree": 0, "too_close_to_tell": 2}, "on_each_pair's_order": {"agree": 59, "disagree": 0, "too_close_to_tell": 32}, "mean_difference": 0.0236, "mean_absolute_difference_as_percent_of_the_mean_size": 2.3, "mean_absolute_difference_in_changes_between_members_as_percent_of_their_mean_size": 3.4}, "optB88-vdW against rev-vdW-DF2": {"on_each_member's_sign": {"agree": 12, "disagree": 0, "too_close_to_tell": 2}, "on_each_pair's_order": {"agree": 60, "disagree": 0, "too_close_to_tell": 31}, "mean_difference": 0.00286, "mean_absolute_difference_as_percent_of_the_mean_size": 0.3, "mean_absolute_difference_in_changes_between_members_as_percent_of_their_mean_size": 0.7}, "BEEF-vdW against rev-vdW-DF2": {"on_each_member's_sign": {"agree": 12, "disagree": 0, "too_close_to_tell": 2}, "on_each_pair's_order": {"agree": 58, "disagree": 0, "too_close_to_tell": 33}, "mean_difference": 0.065, "mean_absolute_difference_as_percent_of_the_mean_size": 5.9, "mean_absolute_difference_in_changes_between_members_as_percent_of_their_mean_size": 1.5}}}]}